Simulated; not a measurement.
{"formula": "Na8CeO6", "space_group": "R-3", "property": "effective masses", "method": {"name": "r²SCAN without spin–orbit coupling or phonons, as the bare bands' conductivity masses, averaged over each edge's carriers at 300 K", "program": "The DFT code and BoltzTraP2 26.3.1"}, "notes": ["A carrier's mass is the harmonic mean over directions.", "The distance to the next band is the least at one k-point, among the states within 0.1 eV of the edge.", "Values are capped at 50 mₑ. A heavier mass is only rough, and the interpolation's noise can make it far too light.", "Coordinates of k are in the reciprocal axes of the conventional cell.", "The remaining notes are on the crystal's structure and ground state.", "The gap in r²SCAN is typically 20 to 30% too narrow, by our tests."], "caution": "Some of these results are doubtful; see the notes after them.", "values": {"electron_mass_mₑ": "over 50", "electron_masses_by_direction_mₑ": {"in the ab plane": "over 50", "along c": "over 50"}, "electron_density_of_states_mass_mₑ": 49, "effective_density_of_conduction_states_at_300_K_per_cm3": 8.7e+21, "conduction_bottom_at": "zone-boundary point k = (0.5, 0, 0.5)", "distance_to_the_next_conduction_band_eV": 0.26, "hole_mass_mₑ": 9.3, "hole_masses_by_direction_mₑ": {"in the ab plane": 9.2, "along c": 9.5}, "hole_density_of_states_mass_mₑ": 22, "effective_density_of_valence_states_at_300_K_per_cm3": 2.7e+21, "valence_top_at": "near k = (0.63, −0.29, 0.07)", "distance_to_the_next_valence_band_eV": 0.0}, "structure": {"cell": {"a": 6.374, "c": 17.459}, "sites": [["Na", "6c", 0, 0, 0.3417], ["Na", "18f", 0.0204, 0.3802, 0.8817], ["Ce", "3a", 0, 0, 0], ["O", "18f", 0.0131, 0.303, 0.0763]], "relaxed_in": "r²SCAN", "starting_structure": "a guess, made by putting other elements into another crystal's structure, and relaxing or resizing it with learned potentials"}, "ground_state": {"method": "r²SCAN", "program": "dft", "energy_above_hull_meV_per_atom": 6, "magnetic_order": "none"}, "notes_on_the_results": {"notes": ["The conduction band comes within 0.02 eV of its bottom at a point near k = (0.63, −0.29, 0.07) too.", "Electrons, whose edge lies at the zone-boundary point k = (0.5, 0, 0.5): 2200 mₑ in the ab plane and 5300 along c, with a harmonic mean of 2800. Their band comes within 0.02 eV of that edge at a point near k = (0.63, −0.29, 0.07), where the gap counts as direct. Their density-of-states mass, with all bands and valleys, is 49.5 mₑ. At the edge's own wavevector, the next band lies 0.30 eV higher. Among the states within 0.1 eV of the edge, that vertical distance falls to about 0.26 eV.", "The conduction band may be cerium's 4f, which r²SCAN misplaces."], "on_the_method": {"known_error": "We have no test on bands as narrow as its electrons' and holes', whose masses depend strongly on the functional, and whose real carriers often hop as small polarons."}}, "run_times": {"this_property": ["r²SCAN single point with band energies, 2 runs (15 atoms, 4×4×4 k-mesh): 12 s (bands at 2 k-points) and 27 s (bands at 56 k-points) on 4 vCPUs (Intel Xeon).", "r²SCAN single point with band energies, 4 runs (15 atoms, 4×4×4 k-mesh): from 7 s (bands at 74 k-points) to 25 s (bands at 320 k-points) on 16 vCPUs (Intel Xeon), summing to 63 s.", "BoltzTraP2, band interpolation and Boltzmann transport (15 atoms, 12 bands, 392 irreducible k-points): 8 s on 4 vCPUs (AMD EPYC).", "Together these used 20 vCPU-minutes."]}}